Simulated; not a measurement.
{"property": "segregation of a dopant, solute or vacancy to a planar fault", "host": "Si", "host_structure": "diamond-cubic", "fault": "extrinsic stacking fault on (1 1 1)", "guest": "interstitial Au, at a charge of +1", "series": ["Interstitials at the extrinsic stacking fault on (1 1 1) in diamond-cubic Si"], "definition": "A segregation energy is that of the cell with the guest at a site, less that with it at the reference, 15.7 Å from the fault's middle. A negative one means that the fault binds the guest. The cell has a uniform background of opposite charge, and no free carriers. The record is for this charge alone, which needn't be the stable one.", "method": "r²SCAN in VASP 6.6.1, with plane waves and PAW, in a fixed periodic cell of 240 sites, in which the faults lie 31 Å apart and the guest 13.3 Å from its images. The learned potential PET-MAD, which knows no charge, relaxed 17 starts, in the empty spheres and bonds near the fault and far from it. r²SCAN relaxed every atom from 15 starts, among them the potential's lowest forms, shaken and without symmetry. It took the PAW files Si and Au, and our own optimiser moved the atoms. Any Bader charges are critic2's, on VASP's grid, and any moments are within the PAW spheres. The plane waves had a cutoff of 350 eV, with Gaussian smearing of 0.01 eV, and energies are taken to zero width. The k-mesh was 2×2×1, shifted off Γ. Each final structure was run with and without spin, unless it had closed shells and a gap of over 0.4 eV, and the lower state kept. HSE06 and PBEsol repeated the main sites as single points on r²SCAN's structures, at 350 and 350 eV. The structures were scaled by 0.999 for PBEsol, which brings the pure host to that functional's own volume. HSE06 began from r²SCAN's spin, at the one k-point (¼, ¼, ¼) and with a coarser grid for the orbitals, and its energies add r²SCAN's change from those to its own mesh and grid. There is no spin–orbit coupling, and no vibration or temperature. Neighbours are listed out to 2.87 Å, or to 1.22 times the nearest one's distance if that is more. The clean fault's and the perfect crystal's values are from smaller cells, with their own meshes and cutoffs. VASP's warning BRMIX is harmless where it comes from starting a charged cell with neutral atoms' densities.", "known_errors": "No segregation energy has been checked against a measurement. Wider or longer cells moved ten guests' energies by 0.003 eV (3%) on average, and at most by 0.019. A search with about three times the starts, and harder shakes, changed one of 32 cases drawn at random by over 0.01 eV: an interstitial H, by 0.08. None of those guests had a lone pair. Any checks and tests that are quoted were made in another program, our DFT code, on like cells. On 33 cases in semiconductors, the two programs' segregation energies differed on average by 0.005 eV (2%) in r²SCAN and 0.004 (2%) in HSE06, and at most by 0.04 of 1.5 eV.", "segregation_energy_on_the_lowest_site_found_in_or_beside_the_fault_eV": {"r2SCAN": -0.153, "HSE06": -0.124, "PBEsol": -0.133}, "agreement": "The methods agree on the sign. They span 0.029, or 21% of their mean size.", "sites": [{"height_ang": 0.01, "segregation_energy_eV": {"r2SCAN": -0.059}, "r2SCAN": {"neighbours_ang": "4 Si at 2.447, 2 Si at 2.451", "bader_charge_e": -1.0, "gap_on_a_mesh_that_misses_the_band_edges_eV": 0.92}}, {"height_ang": -0.34, "segregation_energy_eV": {"r2SCAN": 0.123}, "r2SCAN": {"neighbours_ang": "1 Si at 2.477, 1 Si at 2.485, 1 Si at 2.499, 1 Si at 2.532, 1 Si at 2.718, 1 Si at 2.742, 1 Si at 2.768, 1 Si at 2.796, 1 Si at 2.823, 1 Si at 2.847", "bader_charge_e": -0.5, "gap_on_a_mesh_that_misses_the_band_edges_eV": 0.74}}, {"height_ang": 1.71, "segregation_energy_eV": {"r2SCAN": -0.153, "HSE06": -0.124, "PBEsol": -0.133}, "r2SCAN": {"neighbours_ang": "3 Si at 2.432, 3 Si at 2.459", "bader_charge_e": -1.0, "gap_on_a_mesh_that_misses_the_band_edges_eV": 0.83}}, {"height_ang": 3.15, "segregation_energy_eV": {"r2SCAN": -0.031}, "r2SCAN": {"neighbours_ang": "2 Si at 2.433, 2 Si at 2.442, 2 Si at 2.448", "bader_charge_e": -1.0, "gap_on_a_mesh_that_misses_the_band_edges_eV": 0.84}}, {"height_ang": 3.15, "segregation_energy_eV": {"r2SCAN": 0.065}, "r2SCAN": {"neighbours_ang": "5 Si at 2.590, 1 Si at 2.594, 1 Si at 3.027, 3 Si at 3.033, 2 Si at 3.038", "bader_charge_e": -0.4, "gap_on_a_mesh_that_misses_the_band_edges_eV": 0.37}}, {"height_ang": -4.57, "segregation_energy_eV": {"r2SCAN": -0.147}, "r2SCAN": {"neighbours_ang": "3 Si at 2.430, 3 Si at 2.463", "bader_charge_e": -1.0, "gap_on_a_mesh_that_misses_the_band_edges_eV": 0.77}}, {"height_ang": -12.95, "segregation_energy_eV": {"r2SCAN": 0.175}, "r2SCAN": {"neighbours_ang": "2 Si at 2.486, 1 Si at 2.493, 1 Si at 2.527, 1 Si at 2.737, 1 Si at 2.751, 1 Si at 2.757, 1 Si at 2.808, 1 Si at 2.813, 1 Si at 2.825", "bader_charge_e": -0.5, "gap_on_a_mesh_that_misses_the_band_edges_eV": 0.53}}, {"height_ang": -15.36, "segregation_energy_eV": {"r2SCAN": 0.176}, "r2SCAN": {"neighbours_ang": "2 Si at 2.484, 1 Si at 2.493, 1 Si at 2.530, 1 Si at 2.731, 2 Si at 2.750, 2 Si at 2.813, 1 Si at 2.832", "bader_charge_e": -0.5, "gap_on_a_mesh_that_misses_the_band_edges_eV": 0.52}}, {"height_ang": -15.72, "role": "the reference", "stands_at_eV": 0.0, "r2SCAN": {"neighbours_ang": "4 Si at 2.447, 2 Si at 2.450", "bader_charge_e": -0.9, "gap_on_a_mesh_that_misses_the_band_edges_eV": 0.75}}], "clean_fault_r2SCAN": {"energy_mJ_per_m2": 42.3, "expansion_along_the_normal_ang": 0.036, "volume_for_each_site_ang3": 20.15}, "perfect_crystal_r2SCAN": {"space_group": "Fd-3m (227)", "unstrained_cell_to_which_the_indices_refer": {"a_ang": 5.44, "b_ang": 5.44, "c_ang": 5.44, "alpha": 90.0, "beta": 90.0, "gamma": 90.0}, "bulk_modulus_at_fixed_shape_and_sites_GPa": 98, "unstrained_gap_on_its_own_denser_mesh_eV": 0.78}, "structures_r2SCAN": {"about": "The atoms are those nearest the guest, in Å from it, with z along the fault's normal.", "cell_ang": [[11.54, -6.663, 0.0], [0.0, 13.325, 0.0], [0.0, 0.0, 31.444]], "at_a_height_of_1.71_ang": ["Au 0.000 0.000 0.000", "Si -2.090 -1.204 0.298", "Si -0.002 2.415 0.297", "Si 2.091 -1.208 0.296", "Si 0.003 -2.393 -0.566", "Si 2.072 1.197 -0.566", "Si -2.072 1.200 -0.565", "Si 1.957 -1.128 2.660", "Si -1.956 -1.128 2.662", "Si 0.000 2.260 2.661", "Si 0.000 0.001 -3.646", "Si -1.947 1.126 -2.910", "Si 0.000 -2.248 -2.911", "Si 1.948 1.125 -2.911", "Si 0.000 -2.219 3.418", "Si -1.922 1.111 3.418", "Si 1.923 1.111 3.417"], "at_the_reference": ["Au 0.000 0.000 0.000", "Si -1.026 1.817 1.272", "Si 1.063 -1.798 1.272", "Si -1.037 1.808 -1.283", "Si 1.048 -1.804 -1.282", "Si -1.032 -0.597 -2.139", "Si 1.056 0.607 2.126", "Si -2.834 -1.638 1.161", "Si 2.858 1.648 -1.172", "Si -2.897 0.583 1.989", "Si -0.942 -2.802 1.989", "Si -2.905 -1.679 -1.210", "Si 0.967 2.812 -2.000", "Si 2.920 -0.571 -2.000", "Si 2.928 1.689 1.197"]}, "run_times": ["r²SCAN relaxation of the perfect crystal, in VASP (2 atoms): 40 s on 16 vCPUs (AMD EPYC).", "r²SCAN relaxation of a fault, with single points of it and of the perfect crystal, in VASP (20 atoms): 206 s on 32 vCPUs (AMD EPYC).", "a search of a guest's sites and forms on the learned potential PET-MAD (240 atoms): 126 s on 16 vCPUs (Intel Xeon).", "r²SCAN runs of the wide cell without a guest, in VASP, 2 runs (240 atoms): 640 to 2,368 s each on 32 vCPUs (AMD EPYC).", "r²SCAN relaxation and single point of a guest at one site, in VASP, 15 runs (241 atoms): 1,997 to 7,644 s each on 32 vCPUs (AMD EPYC, Intel Xeon).", "HSE06 single points on r²SCAN's structures, in VASP, 2 runs (241 atoms): 1,616 to 2,831 s each on 32 vCPUs (AMD EPYC).", "PBEsol search for the perfect crystal's volume, in VASP (2 atoms): 10 s on 16 vCPUs (Intel Xeon).", "PBEsol single points on r²SCAN's structures, in VASP, 2 runs (241 atoms): 299 to 417 s each on 32 vCPUs (AMD EPYC)."]}